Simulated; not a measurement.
{"property": "nucleation of a metal on a surface: a small cluster, flat against heaped", "metal": "Nb", "atoms": 3, "substrate": "bare TiN(100)", "series": ["Nb clusters on bare TiN(100), by the number of atoms", "Clusters of 3 atoms on bare TiN(100), by the metal", "Clusters of 3 Nb atoms, by the substrate"], "slab": "The slab was cut from the bulk crystal, with 4 atomic layers. The lowest 2 are held at the bulk's places. Its cell has 104 atoms. ", "method": "Plane-wave PAW DFT, with a dipole correction, a 3×3 k-mesh and 0.15 eV of Gaussian smearing, from which the energies are extrapolated to none. r²SCAN+rVV10 (cutoff 510 eV) chose the structures. RPBE (510 eV) and PBEsol (510 eV) relaxed those again wherever they give a value, with no wider search. All are on r²SCAN+rVV10's lattice. In the DFT code each final energy had a search for lower electronic states with collinear spins, which doesn't try every magnetic order. There is no spin–orbit, zero-point or thermal term, and no vibrations were calculated. The free atom is in each method's lowest state, which needn't be the real atom's.", "search": "The learned potentials PET-MAD-S v1.6.0 and PET-OMat-S v1.0.0 (with D3) and a third one relaxed 390 random, grown and altered starts, and any that split or came within 4.3 Å of its periodic image was dropped. r²SCAN+rVV10 at 450 eV on a 2×2 k-mesh shifted off Γ began to relax 9 of their low structures, and went on with 4, of which 1 had the full settings. A potential also chose some of the relaxations' steps, but every structure here ends on DFT's own forces (at most 0.06 eV/Å, or 0.08 in the other relaxed methods).", "definitions": "A cluster is heaped if an atom sits on top of others, or stands over 1.2 Å above one and clearly further from the slab, so an upright one counts. Any other is called flat, and can be tilted, puckered or even three-dimensional. Either may be a saddle. One under which a bond of the slab has parted counts apart, as reacted. Reactions, alloying and defects weren't searched for. But for their difference, the energies are of the lower of flat and heaped, and a positive binding is a gain.", "known_errors": "This method missed our own marks against measurements. In r²SCAN+rVV10, dimers' binding on metals had a median error of 47% (0.09 eV; always guessing the measured median gives 34%), too strong in 6 of 14, with the right sign in 10 of 11 changes over 0.1 eV. Lone atoms' binding, nearly all on metals, had a median error of 26% (0.53 eV; always guessing the measured median gives 15%), too strong in 21 of 26, with the right sign in 48 of 62 changes over 0.1 eV. Whether the flat cluster of six is the lower gave the observed wetting in 50 of 59 pairs, and wrongly said 'wets' in 9 and 'does not wet' in 0, while guessing that metals alone are wetted gets 50. No nitride, silica or passivated face was among these. A search of twice the effort from another seed, on 25 random pairs of this sort, ended over 0.1 eV lower for 8 of 129 structures and as much higher for 1 (by at most 1.2 eV, or 11% of that one's binding against free atoms). It found 6 forms that the first hadn't, and missed 3. With a denser mesh (and a metal one layer thicker) or a wider sheet, the binding per atom of 12 clusters of four against free atoms moved by at most 0.09 eV (2%). Heaped less flat moved by at most 0.11 eV (10% of its mean size), but for one case whose new search missed the lowest heap, by 2.0 eV.", "doubts": ["Some of these results are doubtful; see the notes after them."], "energies_eV": {"binding per atom, against lone adatoms": {"r²SCAN+rVV10": 1.47, "RPBE": 1.51, "PBEsol": 1.67}, "binding of the last atom, against a lone adatom": {"r²SCAN+rVV10": 1.88, "RPBE": 1.84, "PBEsol": 2.04}, "energy per atom over the bulk metal": {"r²SCAN+rVV10": 2.05, "RPBE": 2.04, "PBEsol": 2.06}, "binding per atom, against free atoms": {"r²SCAN+rVV10": 4.71, "RPBE": 4.35, "PBEsol": 5.64}}, "agreement_on_the_sign": {"binding per atom, against lone adatoms": "all 3 methods agree"}, "forms_not_found": {"heaped": "Of the heaped structures that r²SCAN+rVV10 followed, 2 became flat."}, "structures_in_r²SCAN+rVV10": {"surface_cell_ang": [[10.77, 0.0], [0.0, 10.77]], "flat": {"shape": "planar", "raised_atoms": 0, "distances_between_neighbours_ang": [2.44, 2.44, 3.06], "each_atom's_nearest_in_the_slab_ang": ["N 2.09", "N 2.05", "N 2.10"], "heights_over_the_clean_slab's_highest_atom_but_H_ang": [2.03, 1.96, 2.02], "largest_move_of_a_slab_atom_but_H_ang": 0.16, "bader_charge_e": 0.53, "atoms'_Hirshfeld_moments_muB": [0.5, 0.3, 0.5], "moment_of_the_cell_muB": 0.8, "work_function_eV": 3.24, "binding_within_the_cluster_lifted_off_and_frozen_eV": 6.13, "binding_of_that_frozen_cluster_to_the_slab_eV": 8.0, "distance_to_its_periodic_image_ang": 7.8, "atoms_from_its_middle_ang": ["Nb -1.63 0.31 0.02", "Nb 0.25 -1.24 -0.04", "Nb 1.37 0.92 0.02"], "nearest_slab_atoms_ang": ["N 0.29 -1.44 -2.08", "N -2.20 0.26 -1.99", "N 1.94 1.08 -1.99", "Ti -0.14 0.73 -2.13", "Ti -1.85 -1.90 -2.03", "Ti 2.45 -1.04 -2.03", "Ti 1.53 3.22 -2.10", "Ti -2.64 2.38 -2.10", "Ti 0.72 -3.56 -2.13"]}}, "lone_adatom": {"binding_against_the_free_atom_eV": {"r²SCAN+rVV10": 3.24, "RPBE": 2.84, "PBEsol": 3.98}, "in_r²SCAN+rVV10": {"each_atom's_nearest_in_the_slab_ang": ["N 1.93"], "heights_over_the_clean_slab's_highest_atom_but_H_ang": [1.84], "largest_move_of_a_slab_atom_but_H_ang": 0.11, "bader_charge_e": 0.11, "atoms'_Hirshfeld_moments_muB": [0.0], "moment_of_the_cell_muB": 0.0, "work_function_eV": 2.67}}, "free_atom's_unpaired_electrons": {"r²SCAN+rVV10": 5.0, "RPBE": 5.0, "PBEsol": 5.0}, "bulk_metal_cohesive_energy_eV": {"r²SCAN+rVV10": 6.76, "RPBE": 6.39, "PBEsol": 7.7}, "clean_slab_in_r²SCAN+rVV10": {"work_function_eV": 2.77}, "other_runs": "Those of the lone adatom, the clean slab and the other references are in this pair's record of two atoms, and each smaller cluster's in its own.", "notes_on_the_results": {"doubts": ["The program questioned the state or energy of the free atom in PBEsol (fractionally_occupied_shell)."]}, "run_times": ["relaxations with a learned potential, and not DFT, 3 runs (107 atoms): 1 to 14 s each on one shared H100.", "search for a cluster's structures on the learned potential PET-MAD-S v1.6.0 (107 atoms): 284 s on 8 vCPUs (Intel Xeon).", "search for a cluster's structures on the learned potential PET-OMat-S v1.0.0 (107 atoms): 280 s on 8 vCPUs (Intel Xeon).", "r²SCAN+rVV10 points of a first look at a cluster, in the DFT code, 3 runs (107 atoms): 74 to 193 s each on 8 vCPUs (AMD EPYC, AMD EPYC 9755).", "r²SCAN+rVV10 points of a first look at a cluster (first steps chosen on PET-MAD-S v1.6.0, corrected to them), in the DFT code (107 atoms): 242 s on 8 vCPUs (AMD EPYC 9755).", "r²SCAN+rVV10 points of a first look at a cluster (first steps chosen on PET-OMat-S v1.0.0, corrected to them), in the DFT code, 5 runs (107 atoms): 148 to 216 s each on 8 vCPUs (AMD EPYC 9755).", "r²SCAN+rVV10 points that relax a cluster (first steps chosen on PET-OMat-S v1.0.0, corrected to them), in the DFT code, 3 runs (107 atoms): 247 to 1,612 s each on 8 vCPUs (AMD EPYC, AMD EPYC 9755).", "r²SCAN+rVV10 points that relax a cluster, with the search for lower states (first steps chosen on PET-OMat-S v1.0.0, corrected to them), in the DFT code (107 atoms): 3,498 s on 32 vCPUs (AMD EPYC 9755).", "RPBE points that relax a cluster, with the search for lower states (first steps chosen on PET-OMat-S v1.0.0, corrected to them), in the DFT code (107 atoms): 655 s on 32 vCPUs (AMD EPYC).", "PBEsol points that relax a cluster, with the search for lower states (first steps chosen on PET-OMat-S v1.0.0, corrected to them), in the DFT code (107 atoms): 681 s on 32 vCPUs (Intel Xeon).", "r²SCAN+rVV10 single points of a cluster lifted off its slab, with the search for lower states, in the DFT code (3 atoms): 207 s on 8 vCPUs (AMD EPYC 9755)."]}